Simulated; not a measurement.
{"property": "segregation of a dopant, solute or vacancy to a planar fault", "host": "Si", "host_structure": "diamond-cubic", "fault": "coherent twin boundary on (1 1 1)", "guest": "interstitial Co, at a charge of +1", "series": ["Interstitials at the coherent twin boundary on (1 1 1) in diamond-cubic Si"], "definition": "A segregation energy is that of the cell with the guest at a site, less that with it at the reference, 6.7 Å from the fault's middle. A negative one means that the fault binds the guest. The cell has a uniform background of opposite charge, and no free carriers. The record is for this charge alone, which needn't be the stable one.", "method": "r²SCAN, with plane waves and PAW, in a fixed periodic cell of 288 sites, in which the faults lie 19 Å apart and the guest 13.3 Å from its images. The learned potential PET-MAD, which knows no charge, relaxed 18 starts, in the empty spheres and bonds near the fault and far from it. r²SCAN relaxed every atom from 15 starts, among them the potential's lowest forms, shaken and without symmetry. The plane waves faded out smoothly about a cutoff of 510 eV, with Gaussian smearing of 0.01 eV, and energies are taken to zero width. The k-mesh was 2×2×1, shifted off Γ. The DFT code's search for lower electronic states ran on each final structure, and included magnetic ones. HSE06 and PBEsol repeated the main sites as single points on r²SCAN's structures, at 390 and 390 eV. The structures were scaled by 0.998 for PBEsol, which brings the pure host to that functional's own volume. There is no spin–orbit coupling, and no vibration or temperature. Neighbours are listed out to 2.88 Å, or to 1.22 times the nearest one's distance if that is more.", "known_errors": "No segregation energy has been checked against a measurement. Wider or longer cells moved ten guests' energies by 0.003 eV (3%) on average, and at most by 0.019. A search with about three times the starts, and harder shakes, changed one of 32 cases drawn at random by over 0.01 eV: an interstitial H, by 0.08. None of those guests had a lone pair.", "segregation_energy_on_the_lowest_site_found_in_the_fault's_own_layers_eV": {"r2SCAN": -0.004, "HSE06": -0.007, "PBEsol": 0.007}, "agreement": "Every method is within 0.01 of zero.", "lowest_site_near_the_fault": {"height_ang": -3.55, "segregation_energy_eV": {"r2SCAN": -0.009, "HSE06": -0.01, "PBEsol": -0.005}}, "sites": [{"height_ang": 0.0, "segregation_energy_eV": {"r2SCAN": 0.008}, "r2SCAN": {"neighbours_ang": "2 Si at 2.194, 6 Si at 2.505", "bader_charge_e": -0.16, "moment_muB": 1.17, "gap_on_a_mesh_that_misses_the_band_edges_eV": 0.16}}, {"height_ang": 0.0, "segregation_energy_eV": {"r2SCAN": 0.157}, "r2SCAN": {"neighbours_ang": "2 Si at 2.218, 4 Si at 2.389", "bader_charge_e": -0.11, "moment_muB": 1.38, "gap_on_a_mesh_that_misses_the_band_edges_eV": 0.25}}, {"height_ang": -0.61, "segregation_energy_eV": {"r2SCAN": 0.426}, "r2SCAN": {"neighbours_ang": "3 Si at 2.359, 3 Si at 2.635, 3 Si at 2.857", "bader_charge_e": 0.27, "moment_muB": 1.64, "gap_on_a_mesh_that_misses_the_band_edges_eV": 0.56}}, {"height_ang": -1.58, "segregation_energy_eV": {"r2SCAN": 0.372}, "r2SCAN": {"neighbours_ang": "2 Si at 2.304, 2 Si at 2.346, 2 Si at 2.362", "bader_charge_e": 0.0, "moment_muB": 1.44, "gap_on_a_mesh_that_misses_the_band_edges_eV": 0.15}}, {"height_ang": -2.77, "segregation_energy_eV": {"r2SCAN": -0.004, "HSE06": -0.007, "PBEsol": 0.007}, "r2SCAN": {"neighbours_ang": "1 Si at 2.409, 3 Si at 2.415, 3 Si at 2.730, 3 Si at 2.739", "bader_charge_e": 0.26, "moment_muB": 1.62, "gap_on_a_mesh_that_misses_the_band_edges_eV": 0.63}}, {"height_ang": -3.15, "segregation_energy_eV": {"r2SCAN": 0.443}, "r2SCAN": {"neighbours_ang": "1 Si at 2.305, 1 Si at 2.311, 4 Si at 2.358", "bader_charge_e": 0.02, "moment_muB": 1.47, "gap_on_a_mesh_that_misses_the_band_edges_eV": 0.22}}, {"height_ang": -3.55, "segregation_energy_eV": {"r2SCAN": -0.009, "HSE06": -0.01, "PBEsol": -0.005}, "r2SCAN": {"neighbours_ang": "3 Si at 2.413, 1 Si at 2.419, 6 Si at 2.733", "bader_charge_e": 0.26, "moment_muB": 1.61, "gap_on_a_mesh_that_misses_the_band_edges_eV": 0.64}}, {"height_ang": -4.71, "segregation_energy_eV": {"r2SCAN": 0.455}, "r2SCAN": {"neighbours_ang": "2 Si at 2.306, 1 Si at 2.346, 1 Si at 2.351, 1 Si at 2.362, 1 Si at 2.367", "bader_charge_e": 0.02, "moment_muB": 1.46, "gap_on_a_mesh_that_misses_the_band_edges_eV": 0.21}}, {"height_ang": -6.69, "role": "the reference", "stands_at_eV": 0.0, "r2SCAN": {"neighbours_ang": "4 Si at 2.414, 5 Si at 2.733, 1 Si at 2.736", "bader_charge_e": 0.26, "moment_muB": 1.61, "gap_on_a_mesh_that_misses_the_band_edges_eV": 0.64}}, {"height_ang": -7.87, "segregation_energy_eV": {"r2SCAN": 0.467}, "r2SCAN": {"neighbours_ang": "2 Si at 2.307, 2 Si at 2.348, 2 Si at 2.365", "bader_charge_e": 0.02, "moment_muB": 1.46, "gap_on_a_mesh_that_misses_the_band_edges_eV": 0.22}}, {"height_ang": 9.05, "segregation_energy_eV": {"r2SCAN": 0.002}, "r2SCAN": {"neighbours_ang": "4 Si at 2.414, 4 Si at 2.732, 2 Si at 2.736", "bader_charge_e": 0.26, "moment_muB": 1.61, "gap_on_a_mesh_that_misses_the_band_edges_eV": 0.65}}, {"height_ang": -9.44, "segregation_energy_eV": {"r2SCAN": 0.467}, "r2SCAN": {"neighbours_ang": "2 Si at 2.306, 2 Si at 2.356, 2 Si at 2.364", "bader_charge_e": 0.03, "moment_muB": 1.47, "gap_on_a_mesh_that_misses_the_band_edges_eV": 0.24}}], "clean_fault_r2SCAN": {"energy_mJ_per_m2": 18.7, "expansion_along_the_normal_ang": 0.017, "volume_for_each_site_ang3": 20.19}, "perfect_crystal_r2SCAN": {"space_group": "Fd-3m (227)", "unstrained_cell_to_which_the_indices_refer": {"a_ang": 5.444, "b_ang": 5.444, "c_ang": 5.444, "alpha": 90.0, "beta": 90.0, "gamma": 90.0}, "bulk_modulus_at_fixed_shape_and_sites_GPa": 97, "unstrained_gap_eV": 0.77}, "structures_r2SCAN": {"about": "The atoms are those nearest the guest, in Å from it, with z along the fault's normal.", "cell_ang": [[11.55, -6.668, 0.0], [0.0, 13.336, 0.0], [0.0, 0.0, 37.755]], "at_a_height_of_-2.77_ang": ["Co 0.000 0.000 0.000", "Si 0.000 0.000 -2.409", "Si -1.971 -1.138 0.808", "Si 0.000 2.276 0.808", "Si 1.971 -1.138 0.808", "Si -1.933 -1.116 -1.571", "Si 0.001 2.232 -1.571", "Si 1.934 -1.116 -1.571", "Si -1.933 1.116 1.589", "Si 1.933 1.116 1.588", "Si 0.000 -2.232 1.589"], "at_the_reference": ["Co 0.000 0.000 0.000", "Si 0.000 0.000 2.413", "Si 1.971 1.138 -0.806", "Si 0.001 -2.275 -0.806", "Si -1.970 1.138 -0.806", "Si 0.001 -2.231 1.575", "Si -1.932 1.116 1.575", "Si 1.933 1.116 1.575", "Si -1.931 -1.115 -1.583", "Si 1.932 -1.115 -1.584", "Si 0.000 2.231 -1.584"]}, "run_times": ["r²SCAN relaxation of the perfect crystal, in the DFT code (2 atoms): 6 s on 8 vCPUs (AMD EPYC).", "r²SCAN relaxation of a fault, with single points of it and of the perfect crystal, in the DFT code (24 atoms): 32 s on 16 vCPUs (AMD EPYC).", "a search of a guest's sites and forms on the learned potential PET-MAD (288 atoms): 130 s on 16 vCPUs (Intel Xeon).", "r²SCAN runs of the wide cell without a guest, in the DFT code, 2 runs (288 atoms): 71 to 92 s each on 16 vCPUs (AMD EPYC, Intel Xeon).", "r²SCAN relaxation and single point of a guest at one site, in the DFT code, 15 runs (289 atoms): 1,354 to 4,813 s each on 16 vCPUs (AMD EPYC, Intel Xeon).", "HSE06 single points on r²SCAN's structures, in the DFT code (289 atoms): 4,053 s on 32 vCPUs (Intel Xeon).", "PBEsol search for the perfect crystal's volume, in the DFT code (2 atoms): 4 s on 8 vCPUs (AMD EPYC).", "PBEsol single points on r²SCAN's structures, in the DFT code, 3 runs (289 atoms): 356 to 688 s each on 16 vCPUs (AMD EPYC, Intel Xeon)."]}